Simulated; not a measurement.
{"formula": "LaAgAs", "space_group": "P6_3/mmc", "property": "orbital make-up of the electronic states", "method": {"name": "r²SCAN, with Löwdin's projections of the states", "program": "our DFT code", "known_error": "In our tests on 61 crystals, our DFT code and VASP agreed within 0.05 eV on a centre and 1 point on a share nine times in ten, but another choice of orbitals often changes a share by 10 to 60% of itself, and typically moves a centre by 0.1 eV, or by 0.3 for an early metal's d and 0.7 for a metal's p."}, "notes": ["Our DFT code projects the states on free atoms' orbitals, made orthogonal by Löwdin's method, and our own script averages over energy, so counts and shares are approximate.", "A shell's centre is the mean energy of the middle 80% of its filled states, over all its element's atoms, and its marks are the means around their 10% and 90% points. Its count includes its share of the bonds, so a formally empty shell has one too.", "Energies are from the Fermi level, and states are counted down to −12 eV, or −17 for La 5d, As 4s and As 4p. A shell may have gaps between its marks, so its centre is a mean and needn't be a level. Weight in a distant band can pull a mark far out, and the centre too.", "Densities of states are of both spins, and are converged to about 5%, except beside narrow peaks and in dips. Those at the Fermi level are averaged over about 0.1 eV, so beside a steep edge they take in its tail.", "The rest of the states lies in shells that aren't named, such as most elements' outer s, or in no orbital, as between the atoms. Most metals' empty p shells aren't projected on, so their neighbours' counts and shares take in part of that weight.", "The d shell of La is wide enough to take in part of the neighbours' states, so its weight in the filled states and at the Fermi level can be too high.", "The f shell of La is empty in the free atom, so its count is mixed in from other states, and its weight in the filled states and at the Fermi level depends much on the projection."], "caution": "The crystal's structure or ground state is in some doubt; see the notes after the results.", "values": {"filled_shells": {"La 5d": {"electrons_per_atom": 2.2, "centre_eV": -2.43, "lower_mark_eV": -7.8, "upper_mark_eV": -0.1}, "La 4f": {"electrons_per_atom": 0.2, "centre_eV": -2.39, "lower_mark_eV": -6.2, "upper_mark_eV": -0.1}, "Ag 4d": {"electrons_per_atom": 9.7, "centre_eV": -5.87, "lower_mark_eV": -6.5, "upper_mark_eV": -4.6}, "As 4s": {"electrons_per_atom": 1.6, "centre_eV": -11.72, "lower_mark_eV": -11.9, "upper_mark_eV": -8.6}, "As 4p": {"electrons_per_atom": 3.9, "centre_eV": -3.38, "lower_mark_eV": -6.4, "upper_mark_eV": -1.9}}, "states_at_the_fermi_level_per_eV_per_atom": 0.81, "mean_states_per_eV_per_atom_in_ranges_from_the_fermi_level": {"−1.5 to 0 eV": 0.26, "−0.3 to 0 eV": 0.81, "0 to 0.3 eV": 0.67, "0 to 1.5 eV": 0.81}, "shares_at_the_fermi_level_percent": {"La 5d": 75, "La 4f": 5, "As 4p": 5, "Ag 4d": 3, "the rest": 11}, "states_at_the_fermi_level_per_eV_per_atom_of_its_element": {"La 5d": 1.83, "La 4f": 0.13, "Ag 4d": 0.07, "As 4s": 0.008, "As 4p": 0.12}}, "structure": {"cell": {"a": 4.439, "c": 8.413}, "sites": [["La", "2a", 0, 0, 0], ["Ag", "2c", "1/3", "2/3", 0.25], ["As", "2d", "1/3", "2/3", 0.75]], "relaxed_in": "r²SCAN", "starting_structure": "a guess, made by putting other elements into a known structure and scaling its cell"}, "ground_state": {"method": "r²SCAN", "program": "our DFT code", "energy_above_hull_meV_per_atom": 305, "magnetic_order": "ferromagnetic", "kind_of_order_is_decided_in_this_method": false}, "notes_on_the_results": {"notes": ["Within 1.5 eV of the Fermi level the density of states, per eV and atom and averaged over about 0.1 eV, is highest (2.85) at the upper end of that range. Within 1.5 eV of the Fermi level it is lowest (0.015) at −0.75 eV.", "The remaining notes are on the crystal's structure and ground state.", "The magnetic order is undecided, since the lowest states are too close to rank with confidence. DFT often gives a metal weak moments that the real one lacks, so this one's may not be real."]}, "run_times": {"this_property": ["Our DFT code, r²SCAN single point with density of states, 2 runs (6 atoms, 2,312-point k-mesh for the density of states, spin-polarised): 21 s (405 k-points) and 36 s (1,372 k-points) on 16 vCPUs (AMD EPYC)."]}}